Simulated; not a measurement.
{"formula": "CuMo6Se6", "space_group": "C2/m", "property": "Bader charges", "method": {"name": "r²SCAN+rVV10, with Bader's analysis of the density", "program": "our DFT code", "known_error": "In our tests on over 100 crystals, our DFT code's and VASP's mean charges of an element differed by 0.01 e in the median, and by about 0.3 e at most, in perchlorates, where our DFT code's match a calculation with all the electrons."}, "notes": ["Sites are numbered by element in the order of the structure's list, and are given only where an element's atoms differ by 0.05 e or more.", "A Bader charge is not an oxidation state: in a salt it's usually smaller, and in an alloy it also counts how the atoms share the space.", "Our own script averages the atoms' charges, and gives any maximum of the density on a bond between two like atoms of a non-metal or metalloid to those atoms.", "Electrons between the atoms, as in an electride, count as an atom's unless the density has a maximum there."], "structure": {"cell": {"a": 16.432, "b": 4.46, "c": 8.74, "beta": 121.76}, "sites": [["Cu", "2a", 0, 0, 0], ["Mo", "4i", 0.1416, 0, 0.3734], ["Mo", "4i", 0.2944, 0, 0.7048], ["Mo", "4i", 0.3154, 0, 0.4231], ["Se", "4i", 0.1241, 0, 0.6526], ["Se", "4i", 0.1648, 0, 0.0908], ["Se", "4i", 0.4657, 0, 0.7465]], "relaxed_in": "r²SCAN+rVV10", "starting_structure": "a guess, made by putting other elements into a known structure and scaling its cell"}, "values": {"mean_charges_e": {"Cu": 0.42, "Mo": 0.66, "Se": -0.73}, "charges_of_unlike_sites_e": {"Mo1": 0.63, "Mo2": 0.66, "Mo3": 0.69}, "mean_basin_volumes_Å3": {"Cu": 13.6, "Mo": 14.5, "Se": 28.7}}, "ground_state": {"method": "r²SCAN+rVV10", "program": "our DFT code", "energy_above_hull_meV_per_atom": 83, "magnetic_order": "none"}, "run_times": {"this_property": ["Our DFT code, r²SCAN+rVV10 single point with Bader charges (13 atoms, 400 k-points): 50 s on 16 vCPUs (Intel Xeon)."]}}